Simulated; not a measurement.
{"series": "Pairs of Ca on a site of Al with a defect on a site of O in α-Al2O3, at the charge 0", "what_changes": "the partner", "about": "These values are gathered from the members' own records, and the series may have further members that aren't given here. A pair of members is compared in the methods that have both. The methods disagree on it if two put it in opposite orders, each by more than any stated margin, and it's otherwise too close to tell if one is within that margin. Signs are counted likewise. A percentage is null where the mean size is within the margin. Agreement between methods doesn't show that they're right.", "quantities": [{"quantity": "the relaxation volume, in Å³", "methods_and_checks": ["Plane-wave PAW DFT, from supercells' stresses, with each method on its own lattice. Against measurements, and as a share of their mean size, HSE06 missed the volumes of 12 dopants in Si, Ge, GaAs and diamond by 20% on average, the pressure shifts of 16 levels in Si, Ge, GaAs and InP by 19%, and the traceless dipoles of 6 defects in Si and diamond by 26%, with every clear sign right. Most of those levels' shifts are largely the band's own. No other host was checked, and so no oxide or nitride."], "members": [{"member": "Cl on a site of O", "HSE06": 22.3, "DD-r²SCAN": 22.0, "r²SCAN": 22.4}, {"member": "F on a site of O", "HSE06": 12.7, "DD-r²SCAN": 12.4, "r²SCAN": 12.6}, {"member": "N on a site of O", "HSE06": 14.6, "DD-r²SCAN": 14.3, "r²SCAN": 14.6}, {"member": "a vacancy of O", "HSE06": 8.9, "DD-r²SCAN": 8.7, "r²SCAN": 8.7}], "agreement": {"margin": 0.7, "all methods": {"on_each_member's_sign": {"agree": 4, "disagree": 0}, "on_each_pair's_order": {"agree": 6, "disagree": 0}}, "DD-r²SCAN against HSE06": {"on_each_member's_sign": {"agree": 4, "disagree": 0}, "on_each_pair's_order": {"agree": 6, "disagree": 0}, "mean_difference": -0.275, "mean_absolute_difference_as_percent_of_the_mean_size": 1.9, "mean_absolute_difference_in_changes_between_members_as_percent_of_their_mean_size": 0.7}, "r²SCAN against HSE06": {"on_each_member's_sign": {"agree": 4, "disagree": 0}, "on_each_pair's_order": {"agree": 6, "disagree": 0}, "mean_difference": -0.05, "mean_absolute_difference_as_percent_of_the_mean_size": 0.7, "mean_absolute_difference_in_changes_between_members_as_percent_of_their_mean_size": 2.4}}}]}